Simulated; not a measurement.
{"material": "I-42d AgAlTe₂(101) on P2₁/m HfSe₃(001)", "family": "junctions of semiconductors and insulators", "design": {"substrate": "HfSe3", "film": "AgAlTe2", "fit": 1}, "method": "One abrupt interface between two stoichiometric slabs in vacuum, at 0 K, with the film strained to the substrate. Indices are on the axes of each space group's standard setting. Each crystal was relaxed beforehand in r²SCAN+rVV10 in VASP. The learned potential PET-MAD ranked its faces and endings, and with D3 chose the arrangement, and but for magnetic metals and some other magnets set the film's thinning and inner displacements and each slab's far face, which DFT holds as they are. r²SCAN+rVV10 in our DFT code (PAW, 480 eV, dipole correction) relaxed up to 6 Å on each side of the interface, and the same atoms of each slab alone, for up to three pairs of endings. The values are those of the pair with the highest work of separation less the cost of its two cuts, which is the potential's less what the bare slabs gain in DFT. Band edges are those of the unstrained bulk crystals in HSE06, plus any spin–orbit shift from r²SCAN in VASP, lined up by the atoms' potentials in each slab's middle, and followed to the interface along any field there.", "check_against_measurements": {"summary": "The valence offsets were compared with published measurements on 103 pairs, whatever face was measured, and the conduction offsets on 40, many of them derived from measured gaps. They were 0.91 and 0.93 eV off (root mean square). Half of the valence offsets were within 0.38 eV, but 19 missed by over 1 eV, and the worst by 3.9 eV. Sorted afterwards, those with a face that is said to be made neutral by a partly filled plane, or with a warning of a field, did no better than predicting no change, and those with a gap of over 6 eV were about 1.2 eV off. The work and the dipole are unchecked. About a fifth of the library was added after this comparison: most of its magnets, ordered alloys and semimetals, every crystal of over 24 atoms, and those with Pr, Nd or a noble gas.", "properties": {"valence offset": {"bar": "missed, with a mean error in a change of 0.92 eV, against a bar of 0.35 and 1.76 for predicting no change", "least_change_taken_as_resolved": "0.95 eV"}, "conduction offset": {"bar": "missed, with a mean error in a change of 0.70 eV, against a bar of 0.35 and 1.42 for predicting no change", "least_change_taken_as_resolved": "0.95 eV"}}}, "known_limit": "Our DFT code often warns that a k-mesh, which is shifted off Γ, lacks the crystal's symmetry. For 107 bulk crystals with that warning, the HSE06 gaps were within 0.1 eV of VASP's. Its effect on the slabs is untested.", "warnings": ["Nothing tests how far the two crystals would react in time, or whether this interface could be grown. Other faces, endings or oxygen contents can give very different values."], "caution": "Some of these results are doubtful; see the notes after them.", "substrate": {"formula": "HfSe3", "space_group": "P2_1/m", "lattice_lengths_A": [5.377, 3.723, 9.495], "face": "(001)", "cells_in_the_ending": 1, "outer_planes_before_relaxing": "Se₂, Hf at 1.6 Å, Se at 2.6 Å", "on_the_relaxed_bare_face": "each element's outermost atom lies at a depth of 0.0 Å for Se and 1.6 Å for Hf", "hse06_gap_eV": 0.83, "r2scan_rvv10_gap_without_spin_orbit_coupling_eV": 0.45, "spin_orbit_coupling_included": true, "bare_ionisation_energy_eV": 5.63, "bare_electron_affinity_eV": 4.8}, "film": {"formula": "AgAlTe2", "space_group": "I-42d", "lattice_lengths_A": [6.338, 6.338, 12.03], "face": "(101)", "cells_in_the_ending": 1, "outer_planes_before_relaxing": "Ag, Te at 0.7 Å, Ag at 1.4 Å, Te at 2.2 Å", "on_the_relaxed_bare_face": "each element's outermost atom lies at a depth of 0.0 Å for Te, 0.8 Å for Ag and 2.4 Å for Al", "note": "The lattice lengths are the unstrained crystal's, and the bare levels the strained film's.", "hse06_gap_eV": 1.96, "r2scan_rvv10_gap_without_spin_orbit_coupling_eV": 1.71, "spin_orbit_coupling_included": true, "bare_ionisation_energy_eV": 5.33, "bare_electron_affinity_eV": 3.37}, "fit": "3 cells of AgAlTe₂(101) on 6 of HfSe₃(001), with [13-1] along [010], in 120.1 Å² and 240 atoms; the film is strained by −2.6% and −4.6% in the plane and +3.8% along its normal", "values": {"valence_offset_eV": 0.32, "conduction_offset_eV": 1.45, "work_of_separation_J_per_m2": 0.18, "shortest_distance_across_A": 2.86, "interface_dipole_eV": 0.02, "alignment": "staggered (type II), with the lower conduction edge in HfSe₃ and the higher valence edge in AgAlTe₂"}, "standard_errors": {"work_of_separation_J_per_m2": 0.01, "valence_offset_eV": 0.08, "conduction_offset_eV": 0.08, "interface_dipole_eV": 0.02, "shortest_distance_across_A": 0.34}, "definitions": {"valence_offset_eV": "The film's valence edge less the substrate's.", "conduction_offset_eV": "The film's conduction edge less the substrate's.", "work_of_separation_J_per_m2": "The energy to part the interface into two relaxed slabs, with the film still strained.", "shortest_distance_across_A": "The shortest distance between an atom of the substrate and one of the film.", "interface_dipole_eV": "How far joining raises the film's levels against the substrate's, from where a common vacuum level puts them.", "standard_errors": "Rough allowances for tied endings, a field in a slab, charge in r²SCAN's bands or a semimetal's gap on the k-mesh. They aren't statistical, and leave out the method's own error."}, "search": ["the learned potential PET-MAD, with D3's dispersion, relaxed 32 placings of 2 pairs of endings, and has a work of separation of 0.22 J/m² for this one", "HfSe₃ ends, before relaxing and in one cell of its face, in Se₂, Hf at 1.6 Å, Se at 2.6 Å", "AgAlTe₂ ends, before relaxing and in one cell of its face, in Ag, Te at 0.7 Å, Ag at 1.4 Å, Te at 2.2 Å"], "other_endings": ["in the same DFT with AgAlTe₂ ending in Te, Al at 0.6 Å, Te at 1.3 Å, Al at 2.0 Å, which ranks 0.00 J/m² behind: valence offset +0.17 eV, conduction offset +1.30 eV, dipole −0.02 eV and work of separation 0.19 J/m², with a bare ionisation energy of 5.44 eV for AgAlTe₂ and Te–Se nearest across (its joined cell's furthest atom, of Al, moved 0.88 Å)", "another pair of endings ties with the first, in this ranking or in the potential's alone, so its values could have come first"], "bonding": "shortest distance across 2.86 Å (Ag–Se, the film's atom first); contacts within 1.17 times their covalent radii and 0.7 Å of both atoms' shortest: Ag–Se 1.7 per nm² at 2.86–2.92 Å", "structure": {"cell_A": [[-11.169, 0.0, 0.0], [-3.723, -10.753, 0.0], [0.0, 0.0, 64.0]], "symbols": "Se Se Hf Se Se Hf Se Se Se Se Hf Se Se Hf Se Se Se Se Hf Se Se Hf Se Se Se Se Hf Se Se Hf Se Se Se Se Hf Se Se Hf Se Se Se Se Hf Se Se Hf Se Se Se Se Hf Se Se Hf Se Se Se Se Hf Se Se Hf Se Se Se Se Hf Se Se Hf Se Se Se Se Hf Se Se Hf Se Se Se Se Hf Se Se Hf Se Se Se Se Hf Se Se Hf Se Se Se Se Hf Se Se Hf Se Se Se Se Hf Se Se Hf Se Se Se Se Hf Se Se Hf Se Se Se Se Hf Se Se Hf Se Se Se Se Hf Se Se Hf Se Se Se Se Hf Se Se Hf Se Se Te Al Te Al Te Ag Te Ag Te Al Te Al Te Ag Te Ag Te Al Te Al Te Ag Te Ag Te Al Te Al Te Ag Te Ag Te Al Te Al Te Ag Te Ag Te Al Te Al Te Ag Te Ag Te Al Te Al Te Ag Te Ag Te Al Te Al Te Ag Te Ag Te Al Te Al Te Ag Te Ag Te Al Te Al Te Ag Te Ag Te Al Te Al Te Ag Te Ag Te Al Te Al Te Ag Te Ag", "substrate_atoms": 144, "positions_from_the_learned_potential_A": [[-10.24, -0.21, 7.04], [-10.24, -3.23, 7.06], [-8.38, -4.42, 8.66], [-8.38, -1.73, 9.65], [-10.24, -4.42, 10.63], [-10.24, -1.73, 11.62], [-8.38, -2.92, 13.22], [-8.38, -0.56, 13.25], [-10.24, -4.36, 16.46], [-10.24, -2.0, 16.49], [-8.38, -3.19, 18.09], [-8.38, -0.5, 19.07], [-10.24, -3.19, 20.05], [-10.24, -0.5, 21.03], [-8.38, -1.69, 22.63], [-8.38, -4.71, 22.66], [-10.24, -3.13, 25.87], [-10.24, -0.77, 25.91], [-8.38, -1.96, 27.5], [-8.38, -4.66, 28.51], [-10.23, -1.97, 29.47], [-10.25, -4.66, 30.48], [-8.43, -0.41, 32.14], [-8.36, -3.44, 32.04], [-6.51, -0.21, 7.04], [-6.52, -3.23, 7.06], [-4.66, -4.42, 8.66], [-4.65, -1.73, 9.65], [-6.52, -4.42, 10.63], [-6.52, -1.73, 11.62], [-4.65, -2.92, 13.22], [-4.65, -0.56, 13.25], [-6.52, -4.36, 16.46], [-6.52, -2.0, 16.49], [-4.65, -3.19, 18.09], [-4.65, -0.5, 19.07], [-6.52, -3.19, 20.05], [-6.52, -0.5, 21.03], [-4.65, -1.69, 22.63], [-4.65, -4.71, 22.66], [-6.52, -3.13, 25.87], [-6.52, -0.77, 25.91], [-4.65, -1.96, 27.5], [-4.65, -4.64, 28.49], [-6.51, -1.97, 29.49], [-6.51, -4.65, 30.46], [-4.65, -0.45, 32.1], [-4.61, -3.51, 32.11], [-10.24, -5.59, 7.04], [-10.24, -8.61, 7.06], [-8.38, -9.79, 8.66], [-8.38, -7.1, 9.65], [-10.24, -9.8, 10.63], [-10.24, -7.11, 11.62], [-8.38, -8.3, 13.22], [-8.38, -5.94, 13.25], [-10.24, -9.74, 16.46], [-10.24, -7.38, 16.49], [-8.38, -8.57, 18.09], [-8.38, -5.88, 19.07], [-10.24, -8.57, 20.05], [-10.24, -5.88, 21.03], [-8.38, -7.07, 22.63], [-8.38, -10.08, 22.66], [-10.24, -8.51, 25.87], [-10.24, -6.14, 25.91], [-8.38, -7.34, 27.5], [-8.39, -10.03, 28.48], [-10.23, -7.35, 29.48], [-10.25, -10.05, 30.46], [-8.4, -5.81, 32.2], [-8.38, -8.84, 32.04], [-2.79, -0.21, 7.04], [-2.8, -3.23, 7.06], [-12.1, -4.42, 8.66], [-0.93, -1.73, 9.65], [-2.79, -4.42, 10.63], [-2.79, -1.73, 11.62], [-12.1, -2.92, 13.22], [-0.93, -0.56, 13.25], [-2.79, -4.36, 16.46], [-2.79, -2.0, 16.49], [-12.1, -3.19, 18.09], [-0.93, -0.5, 19.07], [-2.79, -3.19, 20.05], [-2.79, -0.5, 21.03], [-0.93, -1.69, 22.63], [-12.1, -4.71, 22.66], [-2.79, -3.13, 25.87], [-2.79, -0.77, 25.91], [-0.93, -1.96, 27.5], [-12.08, -4.65, 28.48], [-2.8, -1.96, 29.46], [-2.76, -4.65, 30.44], [-0.98, -0.53, 31.83], [-12.08, -3.47, 32.09], [-6.51, -5.59, 7.04], [-6.52, -8.61, 7.06], [-4.66, -9.79, 8.66], [-4.65, -7.1, 9.65], [-6.52, -9.8, 10.63], [-6.52, -7.11, 11.62], [-4.65, -8.3, 13.22], [-4.65, -5.94, 13.25], [-6.52, -9.74, 16.46], [-6.52, -7.38, 16.49], [-4.65, -8.57, 18.09], [-4.65, -5.88, 19.07], [-6.52, -8.57, 20.05], [-6.52, -5.88, 21.03], [-4.65, -7.07, 22.63], [-4.65, -10.08, 22.66], [-6.52, -8.51, 25.87], [-6.52, -6.14, 25.91], [-4.65, -7.34, 27.5], [-4.66, -10.0, 28.47], [-6.51, -7.33, 29.49], [-6.55, -10.0, 30.42], [-4.63, -5.87, 31.97], [-4.59, -8.95, 32.28], [-2.79, -5.59, 7.04], [-13.97, -8.61, 7.06], [-12.1, -9.79, 8.66], [-12.1, -7.1, 9.65], [-13.96, -9.8, 10.63], [-2.79, -7.11, 11.62], [-12.1, -8.3, 13.22], [-12.1, -5.94, 13.25], [-13.96, -9.74, 16.46], [-2.79, -7.38, 16.49], [-12.1, -8.57, 18.09], [-12.1, -5.88, 19.07], [-13.96, -8.57, 20.05], [-2.79, -5.88, 21.03], [-12.1, -7.07, 22.63], [-12.1, -10.08, 22.66], [-13.96, -8.51, 25.87], [-2.79, -6.14, 25.91], [-12.1, -7.34, 27.5], [-12.09, -10.04, 28.48], [-2.8, -7.34, 29.47], [-13.95, -10.02, 30.42], [-12.13, -5.85, 32.09], [-12.1, -8.81, 31.98], [-2.02, -3.72, 56.96], [-2.23, -1.56, 55.68], [-3.21, -7.54, 56.04], [-9.15, -1.57, 55.02], [-0.33, -0.69, 54.22], [-3.82, -8.72, 53.63], [-12.69, -4.79, 52.82], [-1.34, -2.15, 52.11], [-13.72, -8.45, 51.19], [-7.34, -9.51, 50.64], [-10.93, -1.55, 49.9], [-14.56, -9.83, 49.14], [-5.8, -9.13, 48.57], [-11.78, -2.94, 47.7], [-3.2, -2.34, 46.97], [-6.65, -10.44, 46.31], [-10.37, -2.53, 45.37], [-10.2, -0.01, 44.82], [-5.1, -9.97, 44.08], [-5.01, -7.49, 43.32], [-2.46, -3.21, 42.74], [-2.23, -0.61, 41.87], [-3.58, -7.17, 41.15], [-9.51, -0.94, 40.48], [-0.83, -0.15, 39.56], [-4.34, -8.4, 38.97], [-1.8, -3.91, 38.27], [-1.62, -1.43, 37.43], [-2.85, -7.9, 36.9], [-3.37, -5.18, 36.46], [-0.54, -1.38, 35.14], [-3.94, -9.45, 34.95], [-8.23, -0.14, 56.96], [-12.16, -8.73, 55.68], [-9.41, -3.95, 56.04], [-7.91, -8.73, 55.02], [-10.26, -7.86, 54.22], [-10.02, -5.13, 53.63], [-7.73, -1.21, 52.82], [-11.27, -9.32, 52.11], [-8.75, -4.87, 51.19], [-2.38, -5.93, 50.64], [-9.69, -8.72, 49.9], [-9.6, -6.24, 49.14], [-12.01, -5.54, 48.57], [-10.54, -10.11, 47.7], [-13.13, -9.51, 46.97], [-12.86, -6.86, 46.31], [-9.13, -9.7, 45.37], [-8.96, -7.17, 44.82], [-11.31, -6.38, 44.08], [-11.21, -3.91, 43.32], [-12.39, -10.38, 42.74], [-12.16, -7.78, 41.87], [-9.78, -3.59, 41.15], [-8.27, -8.1, 40.48], [-10.76, -7.3, 39.55], [-10.63, -4.8, 38.98], [-7.94, -0.27, 38.3], [-11.51, -8.55, 37.38], [-9.12, -4.32, 36.94], [-9.41, -1.57, 36.48], [-10.45, -8.45, 35.06], [-8.75, -6.27, 34.92], [-6.99, -7.31, 56.96], [-7.2, -5.14, 55.68], [-4.45, -0.37, 56.04], [-2.94, -5.15, 55.02], [-5.3, -4.27, 54.22], [-5.06, -1.55, 53.63], [-6.48, -8.38, 52.82], [-6.3, -5.73, 52.11], [-3.79, -1.28, 51.19], [-8.59, -2.34, 50.64], [-4.73, -5.13, 49.9], [-4.63, -2.66, 49.14], [-7.05, -1.96, 48.57], [-5.58, -6.53, 47.7], [-8.16, -5.93, 46.97], [-7.89, -3.27, 46.31], [-4.17, -6.11, 45.37], [-4.0, -3.59, 44.82], [-6.34, -2.8, 44.08], [-6.25, -0.32, 43.32], [-7.42, -6.79, 42.74], [-7.2, -4.19, 41.87], [-4.82, -0.01, 41.15], [-3.31, -4.52, 40.48], [-5.79, -3.71, 39.56], [-5.62, -1.2, 38.95], [-6.71, -7.58, 38.34], [-6.71, -5.08, 37.55], [-4.1, -0.76, 36.86], [-8.15, -8.76, 36.39], [-5.77, -5.33, 35.18], [-4.77, -2.85, 35.27]], "relaxed_positions_A": [[-10.24, -0.21, 7.04], [-10.24, -3.23, 7.06], [-8.38, -4.42, 8.66], [-8.38, -1.73, 9.65], [-10.24, -4.42, 10.63], [-10.24, -1.73, 11.62], [-8.38, -2.92, 13.22], [-8.38, -0.56, 13.25], [-10.24, -4.36, 16.46], [-10.24, -2.0, 16.49], [-8.38, -3.19, 18.09], [-8.38, -0.5, 19.07], [-10.24, -3.19, 20.05], [-10.24, -0.5, 21.03], [-8.38, -1.69, 22.63], [-8.38, -4.71, 22.66], [-10.24, -3.13, 25.87], [-10.24, -0.77, 25.91], [-8.38, -1.96, 27.5], [-8.38, -4.66, 28.5], [-10.23, -1.97, 29.47], [-10.25, -4.66, 30.48], [-8.42, -0.4, 32.14], [-8.35, -3.44, 32.03], [-6.51, -0.21, 7.04], [-6.52, -3.23, 7.06], [-4.66, -4.42, 8.66], [-4.65, -1.73, 9.65], [-6.52, -4.42, 10.63], [-6.52, -1.73, 11.62], [-4.65, -2.92, 13.22], [-4.65, -0.56, 13.25], [-6.52, -4.36, 16.46], [-6.52, -2.0, 16.49], [-4.65, -3.19, 18.09], [-4.65, -0.5, 19.07], [-6.52, -3.19, 20.05], [-6.52, -0.5, 21.03], [-4.65, -1.69, 22.63], [-4.65, -4.71, 22.66], [-6.52, -3.13, 25.87], [-6.52, -0.77, 25.91], [-4.65, -1.96, 27.5], [-4.65, -4.64, 28.47], [-6.51, -1.96, 29.48], [-6.5, -4.65, 30.44], [-4.66, -0.43, 32.11], [-4.61, -3.51, 32.08], [-10.24, -5.59, 7.04], [-10.24, -8.61, 7.06], [-8.38, -9.79, 8.66], [-8.38, -7.1, 9.65], [-10.24, -9.8, 10.63], [-10.24, -7.11, 11.62], [-8.38, -8.3, 13.22], [-8.38, -5.94, 13.25], [-10.24, -9.74, 16.46], [-10.24, -7.38, 16.49], [-8.38, -8.57, 18.09], [-8.38, -5.88, 19.07], [-10.24, -8.57, 20.05], [-10.24, -5.88, 21.03], [-8.38, -7.07, 22.63], [-8.38, -10.08, 22.66], [-10.24, -8.51, 25.87], [-10.24, -6.14, 25.91], [-8.38, -7.34, 27.5], [-8.39, -10.03, 28.48], [-10.23, -7.34, 29.48], [-10.25, -10.04, 30.45], [-8.39, -5.8, 32.19], [-8.37, -8.82, 32.02], [-2.79, -0.21, 7.04], [-2.8, -3.23, 7.06], [-12.1, -4.42, 8.66], [-0.93, -1.73, 9.65], [-2.79, -4.42, 10.63], [-2.79, -1.73, 11.62], [-12.1, -2.92, 13.22], [-0.93, -0.56, 13.25], [-2.79, -4.36, 16.46], [-2.79, -2.0, 16.49], [-12.1, -3.19, 18.09], [-0.93, -0.5, 19.07], [-2.79, -3.19, 20.05], [-2.79, -0.5, 21.03], [-0.93, -1.69, 22.63], [-12.1, -4.71, 22.66], [-2.79, -3.13, 25.87], [-2.79, -0.77, 25.91], [-0.93, -1.96, 27.5], [-12.08, -4.65, 28.48], [-2.8, -1.96, 29.46], [-2.77, -4.65, 30.43], [-0.97, -0.52, 31.84], [-12.08, -3.46, 32.05], [-6.51, -5.59, 7.04], [-6.52, -8.61, 7.06], [-4.66, -9.79, 8.66], [-4.65, -7.1, 9.65], [-6.52, -9.8, 10.63], [-6.52, -7.11, 11.62], [-4.65, -8.3, 13.22], [-4.65, -5.94, 13.25], [-6.52, -9.74, 16.46], [-6.52, -7.38, 16.49], [-4.65, -8.57, 18.09], [-4.65, -5.88, 19.07], [-6.52, -8.57, 20.05], [-6.52, -5.88, 21.03], [-4.65, -7.07, 22.63], [-4.65, -10.08, 22.66], [-6.52, -8.51, 25.87], [-6.52, -6.14, 25.91], [-4.65, -7.34, 27.5], [-4.66, -10.0, 28.47], [-6.51, -7.34, 29.48], [-6.53, -10.01, 30.43], [-4.64, -5.88, 31.95], [-4.6, -8.95, 32.29], [-2.79, -5.59, 7.04], [-13.97, -8.61, 7.06], [-12.1, -9.79, 8.66], [-12.1, -7.1, 9.65], [-13.96, -9.8, 10.63], [-2.79, -7.11, 11.62], [-12.1, -8.3, 13.22], [-12.1, -5.94, 13.25], [-13.96, -9.74, 16.46], [-2.79, -7.38, 16.49], [-12.1, -8.57, 18.09], [-12.1, -5.88, 19.07], [-13.96, -8.57, 20.05], [-2.79, -5.88, 21.03], [-12.1, -7.07, 22.63], [-12.1, -10.08, 22.66], [-13.96, -8.51, 25.87], [-2.79, -6.14, 25.91], [-12.1, -7.34, 27.5], [-12.09, -10.04, 28.47], [-2.8, -7.34, 29.47], [-13.96, -10.02, 30.43], [-12.12, -5.83, 32.11], [-12.1, -8.8, 31.96], [-2.03, -3.71, 56.98], [-2.24, -1.54, 55.7], [-3.22, -7.52, 56.06], [-9.16, -1.55, 55.04], [-0.34, -0.67, 54.24], [-3.83, -8.7, 53.66], [-12.7, -4.78, 52.85], [-1.35, -2.13, 52.14], [-13.73, -8.43, 51.22], [-7.36, -9.49, 50.66], [-10.94, -1.53, 49.92], [-14.57, -9.81, 49.16], [-5.82, -9.11, 48.59], [-11.79, -2.93, 47.72], [-3.21, -2.33, 47.0], [-6.66, -10.42, 46.33], [-10.38, -2.51, 45.39], [-10.22, 0.01, 44.84], [-5.12, -9.95, 44.1], [-5.02, -7.48, 43.34], [-2.47, -3.19, 42.77], [-2.24, -0.59, 41.9], [-3.59, -7.16, 41.18], [-9.52, -0.92, 40.51], [-0.84, -0.14, 39.57], [-4.35, -8.39, 38.99], [-1.81, -3.9, 38.29], [-1.62, -1.43, 37.45], [-2.83, -7.87, 36.92], [-3.34, -5.17, 36.45], [-0.55, -1.41, 35.13], [-3.92, -9.51, 35.07], [-8.24, -0.12, 56.98], [-12.17, -8.71, 55.7], [-9.42, -3.93, 56.06], [-7.92, -8.72, 55.04], [-10.27, -7.84, 54.24], [-10.03, -5.12, 53.66], [-7.74, -1.19, 52.85], [-11.28, -9.3, 52.14], [-8.76, -4.85, 51.22], [-2.39, -5.91, 50.66], [-9.7, -8.7, 49.92], [-9.61, -6.23, 49.16], [-12.02, -5.53, 48.59], [-10.55, -10.1, 47.72], [-13.14, -9.49, 47.0], [-12.87, -6.84, 46.33], [-9.14, -9.68, 45.39], [-8.97, -7.16, 44.84], [-11.32, -6.37, 44.1], [-11.22, -3.89, 43.34], [-12.4, -10.36, 42.77], [-12.17, -7.76, 41.9], [-9.79, -3.57, 41.18], [-8.28, -8.09, 40.51], [-10.77, -7.29, 39.57], [-10.64, -4.78, 39.0], [-7.96, -0.27, 38.31], [-11.5, -8.56, 37.4], [-9.12, -4.31, 36.94], [-9.4, -1.57, 36.46], [-10.44, -8.46, 35.08], [-8.81, -6.28, 34.98], [-7.0, -7.29, 56.98], [-7.21, -5.12, 55.7], [-4.46, -0.35, 56.06], [-2.95, -5.13, 55.04], [-5.31, -4.26, 54.24], [-5.07, -1.53, 53.66], [-6.5, -8.36, 52.85], [-6.31, -5.72, 52.14], [-3.8, -1.27, 51.22], [-8.6, -2.33, 50.66], [-4.74, -5.12, 49.92], [-4.64, -2.64, 49.16], [-7.06, -1.94, 48.59], [-5.59, -6.51, 47.72], [-8.18, -5.91, 47.0], [-7.9, -3.26, 46.33], [-4.18, -6.1, 45.39], [-4.01, -3.57, 44.84], [-6.36, -2.78, 44.1], [-6.26, -0.31, 43.34], [-7.43, -6.78, 42.77], [-7.21, -4.18, 41.9], [-4.83, 0.01, 41.18], [-3.32, -4.5, 40.51], [-5.8, -3.7, 39.58], [-5.64, -1.19, 38.98], [-6.72, -7.56, 38.37], [-6.71, -5.07, 37.56], [-4.11, -0.74, 36.88], [-8.11, -8.75, 36.38], [-5.76, -5.33, 35.18], [-4.85, -2.86, 35.47]], "largest_force_eV_per_A": 0.054}, "notes_on_the_results": {"warnings": ["The joined cell has rearranged, moving an atom of Ag in AgAlTe₂ by 1.3 Å, and another search could end elsewhere.", "Alone, the slab of AgAlTe₂ has rearranged, moving an atom of Ag by 1.2 Å. Its bare levels are that slab's, and the work is measured against it."]}, "run_times": ["structure search with the learned potential PET-MAD and D3 (240 atoms): 350 s on 16 vCPUs (AMD EPYC).", "r²SCAN+rVV10 potentials and edges of a bulk crystal in our DFT code, 2 runs (8 atoms): 5 to 6 s each on 16 vCPUs (AMD EPYC).", "HSE06 band edges of a bulk crystal in our DFT code, 2 runs (8 atoms): 15 to 17 s each on 16 vCPUs (AMD EPYC).", "r²SCAN+rVV10 relaxation of a slab in our DFT code, 4 runs (96 to 240 atoms): 58 to 1,026 s each on 16 vCPUs (AMD EPYC, Intel Xeon).", "r²SCAN+rVV10 single point of a slab in our DFT code, 2 runs (240 atoms): 275 to 1,224 s each on 60 vCPUs (AMD EPYC, Intel Xeon).", "r²SCAN+rVV10 single point of a slab in our DFT code, 3 runs (96 to 144 atoms): 53 to 79 s each on 16 vCPUs (AMD EPYC).", "r²SCAN+rVV10 relaxation of a slab in our DFT code (240 atoms): 625 s on 60 vCPUs (AMD EPYC).", "r²SCAN+rVV10 relaxation of a slab in our DFT code, with no result as it stopped with an error, 2 runs: 669 to 852 s each on 16 vCPUs (Intel Xeon).", "r²SCAN+rVV10 single point of a slab in our DFT code, with no result as it stopped with an error, 4 runs: 506 to 937 s each on 16 vCPUs (AMD EPYC, Intel Xeon)."]}